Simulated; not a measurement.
{"series": "Thermal ALD on Co(0001) from CoH(PF3)4", "what_changes": "the co-reactant", "about": "These values are gathered from the members' own records, and the series may have further members that aren't given here. A pair of members is compared in the methods that have both. The methods disagree on it if two put it in opposite orders, each by more than any stated margin, and it's otherwise too close to tell if one is within that margin. Signs are counted likewise. A percentage is null where the mean size is within the margin. Agreement between methods doesn't show that they're right.", "quantities": [{"quantity": "the lowest temperature at which the film grows, limited or not, in K", "methods_and_checks": ["Our own mean-field simulations of thermal ALD on one face of the film, every 25 °C from 50 to 650 °C, with rate constants from plane-wave DFT: rev-vdW-DF2's structures and vibrations, and each functional's single points. Doses are 10 Pa of the precursor for 2 s and 100 Pa of each co-reactant for 10 s. optB88-vdW is close kin to rev-vdW-DF2, and RPBE has no dispersion, which can give a molecule a false barrier to landing. The model has only the film's own surface and buries free carbon only where a quantity says so, so it can miss the decomposition that ends a real window. It assumes that by-products never return, so that an uphill cycle can run, that a dose of Si or B limits itself, and that just one layer of a compound film can react in a cycle, and mixes freely. It also assumes that H and a co-reactant's own species don't crowd the precursor's, though in DFT's layers they do. Many windows rest on that, so a note gives rev-vdW-DF2's value with shared crowding where it differs. Each cycle has its own list of steps, whose choice can change a carbon-bearing precursor's growth hundreds of times, and decide whether there is any. A full layer can jam, since a step's products need their whole size in it, which can give a false lack of growth. Growth can be very sensitive to those sizes: making one residue 7% smaller cut one cycle's a hundredfold, and giving fragments that differ only in H their own sizes, in place of one, moved some onsets by over 200 K, in several functionals alike. Growth counts as the film's where it's near its composition, the precursor doesn't go on depositing with its residues, and no one foreign solid stays favoured, with over one atom a nm² of its foreign elements on the face, through all the doses (in unlimited growth, the precursor's) of the last cycle, or of most of the last ones where they swing. One usually is after some dose, so a real film may be impure. Growth doesn't count as self-limited where a longer dose of the precursor, or of a co-reactant with Al or Zn, was found to raise the deposit steeply, to several layers. All four functionals put every checked deposition from a halide, a carbonyl or RuO4 too far uphill, by about half of its enthalpy's mean size, so a lack of growth, or etching, may be false even where they agree. This model missed our pass mark against published processes (70% of each outcome right, and temperatures within 50 K, better than guessing their median and 75% in order). So did an earlier version, whose cases guided its changes. It ran at its own doses, on flat faces, and is fitted to no case, but wasn't built blind to any. Growth counted, self-limited or not, at any temperature that the paper tried, unless one foreign solid stayed favoured. The figures are rev-vdW-DF2's. Its new cases are too few for a pass. Of 6 processes that grew the metal, it grew it in 3, but all of those are just old cases with one more dose. In 6 that grew an oxide or a nitride, it grew no metal, but nothing else either. For 7 precursors, its temperatures of decomposition were a mean 219 K from the published ones (42% of the absolute temperature; +162 K with its sign), or 120 K (23%; +40 K) if their carbon can become graphite, against 85 K for guessing their median. Many of the published ones are only upper bounds, and one is disputed. On the old cases, which are no test of the changes, it grew the metal in 19 of the 24 that did (RPBE in 4, and rev-vdW-DF2 in 2 if every adsorbate crowds every other), and wrongly in 3 of the 11 that didn't. It was off by 78 K (16%; +58 K) in 18 lowest reported temperatures of growth, against 47 K for guessing, and by 267 K (50%; +255 K) in 8 of decomposition, or 126 K (24%; +37 K) with graphite, against 86 K. Temperatures outside 50 to 650 °C count as those ends, and without graphite 9 of the 15 precursors didn't decompose below 650 °C. Most of the processes that grew the metal burn the ligands of Ru, Rh or Ir, and none confirms the model's growth from a chloride, or of a silicide or an aluminide. The model also missed our pass mark on published processes for Co, Cu, Ni, Pt, W and four nitrides, with no silicide or aluminide among them. They were listed beforehand, but the model was then changed after runs on closely related cycles, and a few weren't calculated. In rev-vdW-DF2 it grew the metal in 13 of 15 that did (7 if every adsorbate crowds every other, and 4 in RPBE), though two of those were only a Cu precursor's own decomposition. The count stayed at 13 until more of nitrogen's steps were added, which made it 14, but that came after these results had been seen, so the gain is no test. It grew the metal in just 2 of 12 more that had been set aside as poorer tests. It grew a conducting nitride in 2 of 10 that did, and only from 450 °C. Of 28 that gave an oxide, another nitride or nothing, it wrongly grew the conductor in 11 (4 with that crowding), and nothing in 14. With O₂ or O₃ as the only co-reactant, all 12 processes of Co, Cu, Ni and W really gave oxides, but it gave the metal in 7. It was off by a mean 122 K (23% of the absolute temperature; +89 K with its sign) in 11 lowest reported temperatures of growth, most of all on the nitrides, against 79 K for guessing their median. In 11 temperatures of decomposition, many only bounds and none on Cu or Ni, it was off by 264 K (51%; +264 K), or 135 K (26%; +84 K) with graphite, against 66 K. Those figures count as 650 °C the 2 that didn't grow below that, and the 7 that didn't decompose (1 with graphite)."], "members": [{"member": "(CH3)2NNH2", "note": "None up to 923 K in rev-vdW-DF2, r²SCAN+rVV10, optB88-vdW and RPBE. The cycles already deposit from 473 K in optB88-vdW (solid C), and only the favouring of that solid keeps this from counting. How much of it would form wasn't calculated. At 175 °C in optB88-vdW, where no growth is given, Co starts to deposit within 200 more cycles, though perhaps not as the pure film. A functional was run so long at one temperature at most, so growth may start late at others too. Near or below the simulated amounts of C*, DFT's layers rebuild the face or react, so their saturation is unsure, and a real face may go on reacting."}, {"member": "(CH3)3CNH2", "note": "None up to 923 K in rev-vdW-DF2, r²SCAN+rVV10, optB88-vdW and RPBE. Near or below the simulated amounts of C*, DFT's layers rebuild the face or react, so their saturation is unsure, and a real face may go on reacting."}, {"member": "CH3CH(CH3)OH", "note": "None up to 923 K in rev-vdW-DF2, r²SCAN+rVV10, optB88-vdW and RPBE. The cycles already deposit from 348 K in rev-vdW-DF2 (solid Co2P), 523 K in r²SCAN+rVV10 (solid Co2P) and 323 K in optB88-vdW (solid Co2P), and only the favouring of that solid keeps this from counting. How much of it would form wasn't calculated. With no Hubbard U, rev-vdW-DF2 forms CoO from its elements with a static energy of -1.58 eV, 32% less in size than r²SCAN+rVV10's -2.33, so it may miss an oxide. Growth counts as self-limited at 600 to 650 °C in r²SCAN+rVV10, though it's unlimited at a lower temperature. Only thresholds tell the two apart, so it may still rise in step with the dose. Near or below the simulated amounts of C*, DFT's layers rebuild the face or react, so their saturation is unsure, and a real face may go on reacting."}, {"member": "CH3CH2I and then H2", "note": "None up to 923 K in rev-vdW-DF2, r²SCAN+rVV10, optB88-vdW and RPBE. The cycles already deposit from 398 K in rev-vdW-DF2 (solid C), 498 K in r²SCAN+rVV10 (solid Co2P) and 398 K in optB88-vdW (solid C), and only the favouring of that solid keeps this from counting. How much of it would form wasn't calculated. Growth counts as self-limited at 500 to 575 °C in rev-vdW-DF2, though it's unlimited at a lower temperature. Only thresholds tell the two apart, so it may still rise in step with the dose. Up to 400 °C the film is etched as CoI2 in only some functionals (350 to 400 °C in RPBE), so that may be their error."}, {"member": "CH3CH2OH", "note": "None up to 923 K in rev-vdW-DF2, r²SCAN+rVV10, optB88-vdW and RPBE. The cycles already deposit from 348 K in rev-vdW-DF2 (solid Co2P), 498 K in r²SCAN+rVV10 (solid Co2P) and 323 K in optB88-vdW (solid Co2P), and only the favouring of that solid keeps this from counting. How much of it would form wasn't calculated. With no Hubbard U, rev-vdW-DF2 forms CoO from its elements with a static energy of -1.58 eV, 32% less in size than r²SCAN+rVV10's -2.33, so it may miss an oxide. Growth counts as self-limited at 600 to 650 °C in r²SCAN+rVV10, though it's unlimited at a lower temperature. Only thresholds tell the two apart, so it may still rise in step with the dose. At 200 °C in r²SCAN+rVV10, where no growth is given, Co starts to deposit within 200 more cycles, though perhaps not as the pure film. A functional was run so long at one temperature at most, so growth may start late at others too. Near or below the simulated amounts of C*, DFT's layers rebuild the face or react, so their saturation is unsure, and a real face may go on reacting."}, {"member": "CH3OH", "note": "None up to 923 K in rev-vdW-DF2, r²SCAN+rVV10, optB88-vdW and RPBE. The cycles already deposit from 348 K in rev-vdW-DF2 (solid C), 498 K in r²SCAN+rVV10 (solid Co2P) and 323 K in optB88-vdW (solid C), and only the favouring of that solid keeps this from counting. How much of it would form wasn't calculated. With no Hubbard U, rev-vdW-DF2 forms CoO from its elements with a static energy of -1.58 eV, 32% less in size than r²SCAN+rVV10's -2.33, so it may miss an oxide. Growth counts as self-limited at 500 to 525 °C in rev-vdW-DF2; 600 to 650 °C in r²SCAN+rVV10, though it's unlimited at a lower temperature. Only thresholds tell the two apart, so it may still rise in step with the dose. "}, {"member": "H2", "note": "None up to 923 K in rev-vdW-DF2, r²SCAN+rVV10, optB88-vdW and RPBE. With shared crowding, 323 K. The cycles already deposit from 348 K in rev-vdW-DF2 (solid Co2P), 498 K in r²SCAN+rVV10 (solid Co2P) and 323 K in optB88-vdW (solid Co2P), and only the favouring of that solid keeps this from counting. How much of it would form wasn't calculated. Growth counts as self-limited at 500 to 575 °C in rev-vdW-DF2, though it's unlimited at a lower temperature. Only thresholds tell the two apart, so it may still rise in step with the dose."}, {"member": "H2O", "note": "None up to 923 K in rev-vdW-DF2, r²SCAN+rVV10, optB88-vdW and RPBE. The cycles already deposit from 348 K in rev-vdW-DF2 (solid Co3O4), 448 K in r²SCAN+rVV10 (solid Co3O4) and 323 K in optB88-vdW (solid Co2P), and only the favouring of that solid keeps this from counting. How much of it would form wasn't calculated. With no Hubbard U, rev-vdW-DF2 forms CoO from its elements with a static energy of -1.58 eV, 32% less in size than r²SCAN+rVV10's -2.33, so it may miss an oxide. Growth counts as self-limited at 500 to 575 °C in rev-vdW-DF2; 650 °C in r²SCAN+rVV10, though it's unlimited at a lower temperature. Only thresholds tell the two apart, so it may still rise in step with the dose."}, {"member": "H2O2", "note": "None up to 923 K in rev-vdW-DF2, r²SCAN+rVV10, optB88-vdW and RPBE. The cycles already deposit from 498 K in r²SCAN+rVV10 (solid Co3O4), and only the favouring of that solid keeps this from counting. How much of it would form wasn't calculated. With no Hubbard U, rev-vdW-DF2 forms CoO from its elements with a static energy of -1.58 eV, 32% less in size than r²SCAN+rVV10's -2.33, so it may miss an oxide."}, {"member": "HCHO", "note": "None up to 923 K in rev-vdW-DF2, r²SCAN+rVV10, optB88-vdW and RPBE. The cycles already deposit from 698 K in r²SCAN+rVV10 (solid C), and only the favouring of that solid keeps this from counting. How much of it would form wasn't calculated. With no Hubbard U, rev-vdW-DF2 forms CoO from its elements with a static energy of -1.58 eV, 32% less in size than r²SCAN+rVV10's -2.33, so it may miss an oxide. Growth counts as self-limited at 600 to 650 °C in r²SCAN+rVV10, though it's unlimited at a lower temperature. Only thresholds tell the two apart, so it may still rise in step with the dose. Near or below the simulated amounts of C*, DFT's layers rebuild the face or react, so their saturation is unsure, and a real face may go on reacting."}, {"member": "HCOOH", "note": "None up to 923 K in rev-vdW-DF2, r²SCAN+rVV10, optB88-vdW and RPBE. The cycles already deposit from 473 K in rev-vdW-DF2 (solid C), 423 K in r²SCAN+rVV10 (solid C) and 423 K in optB88-vdW (solid C), and only the favouring of that solid keeps this from counting. How much of it would form wasn't calculated. With no Hubbard U, rev-vdW-DF2 forms CoO from its elements with a static energy of -1.58 eV, 32% less in size than r²SCAN+rVV10's -2.33, so it may miss an oxide. Growth counts as self-limited at 500 to 575 °C in rev-vdW-DF2; 650 °C in r²SCAN+rVV10, though it's unlimited at a lower temperature. Only thresholds tell the two apart, so it may still rise in step with the dose."}, {"member": "HI and then H2", "note": "None up to 923 K in rev-vdW-DF2, r²SCAN+rVV10, optB88-vdW and RPBE. The cycles already deposit from 348 K in rev-vdW-DF2 (solid Co2P), 498 K in r²SCAN+rVV10 (solid Co2P) and 323 K in optB88-vdW (solid Co2P), and only the favouring of that solid keeps this from counting. How much of it would form wasn't calculated. Growth counts as self-limited at 500 to 525 °C in rev-vdW-DF2, though it's unlimited at a lower temperature. Only thresholds tell the two apart, so it may still rise in step with the dose. Up to 400 °C the film is etched as CoI2 in only some functionals (350 to 400 °C in r²SCAN+rVV10; 250 to 400 °C in RPBE), so that may be their error."}, {"member": "N2O", "note": "None up to 923 K in optB88-vdW and RPBE. With shared crowding, none. The cycles already deposit from 498 K in r²SCAN+rVV10 (solid Co3O4) and 373 K in optB88-vdW (solid Co3O4), and only the favouring of that solid keeps this from counting. How much of it would form wasn't calculated. At 125 °C rev-vdW-DF2 favours solid Co3O4 after N2O, by 0.12 eV an atom. The model keeps such atoms on top, for another dose to remove, so a real film may be less pure, or that solid. With no Hubbard U, rev-vdW-DF2 forms CoO from its elements with a static energy of -1.58 eV, 32% less in size than r²SCAN+rVV10's -2.33, so it may miss an oxide.", "rev-vdW-DF2": 398.0, "r²SCAN+rVV10": 523.0}, {"member": "NH3", "note": "None up to 923 K in rev-vdW-DF2, r²SCAN+rVV10, optB88-vdW and RPBE. With shared crowding, 323 K. The cycles already deposit from 348 K in rev-vdW-DF2 (solid Co2P), 498 K in r²SCAN+rVV10 (solid Co2P) and 323 K in optB88-vdW (solid Co2P), and only the favouring of that solid keeps this from counting. How much of it would form wasn't calculated. Growth counts as self-limited at 500 to 575 °C in rev-vdW-DF2; 625 to 650 °C in r²SCAN+rVV10, though it's unlimited at a lower temperature. Only thresholds tell the two apart, so it may still rise in step with the dose."}, {"member": "NH3 and then H2", "note": "None up to 923 K in rev-vdW-DF2, r²SCAN+rVV10, optB88-vdW and RPBE. With shared crowding, 323 K. The cycles already deposit from 348 K in rev-vdW-DF2 (solid Co2P), 423 K in r²SCAN+rVV10 (solid Co2P) and 348 K in optB88-vdW (solid Co2P), and only the favouring of that solid keeps this from counting. How much of it would form wasn't calculated. Growth counts as self-limited at 500 to 575 °C in rev-vdW-DF2, though it's unlimited at a lower temperature. Only thresholds tell the two apart, so it may still rise in step with the dose. At 50 °C in optB88-vdW, where no growth is given, Co starts to deposit within 200 more cycles, though perhaps not as the pure film. A functional was run so long at one temperature at most, so growth may start late at others too."}, {"member": "O2", "note": "None up to 923 K in rev-vdW-DF2, r²SCAN+rVV10, optB88-vdW and RPBE. The cycles already deposit from 398 K in rev-vdW-DF2 (solid Co3O4), 473 K in r²SCAN+rVV10 (solid Co3O4) and 373 K in optB88-vdW (solid Co3O4), and only the favouring of that solid keeps this from counting. How much of it would form wasn't calculated. With O2 or O3 alone, all 12 checked published processes of Co, Cu, Ni and W gave oxides, which can't grow in these cycles, so the growth of metallic Co is probably false. With no Hubbard U, rev-vdW-DF2 forms CoO from its elements with a static energy of -1.58 eV, 32% less in size than r²SCAN+rVV10's -2.33, so it may miss an oxide. CoO leaves as fast as its vapour pressure in the model allows at 650 °C in RPBE. That rate is an upper bound, and the pressure can be several powers of ten off, so any etching, onset or end of growth there is unsure."}, {"member": "O2 and then CH3OH", "note": "None up to 923 K in rev-vdW-DF2, r²SCAN+rVV10, optB88-vdW and RPBE. The cycles already deposit from 398 K in rev-vdW-DF2 (solid Co3O4), 448 K in r²SCAN+rVV10 (solid Co3O4) and 373 K in optB88-vdW (solid Co3O4), and only the favouring of that solid keeps this from counting. How much of it would form wasn't calculated. With no Hubbard U, rev-vdW-DF2 forms CoO from its elements with a static energy of -1.58 eV, 32% less in size than r²SCAN+rVV10's -2.33, so it may miss an oxide. CoO leaves as fast as its vapour pressure in the model allows at 650 °C in RPBE. That rate is an upper bound, and the pressure can be several powers of ten off, so any etching, onset or end of growth there is unsure. Growth counts as self-limited at 500 to 650 °C in rev-vdW-DF2; 450 to 650 °C in optB88-vdW, though it's unlimited at a lower temperature. Only thresholds tell the two apart, so it may still rise in step with the dose. "}, {"member": "O2 and then H2", "note": "None up to 923 K in rev-vdW-DF2, optB88-vdW and RPBE. The cycles already deposit from 448 K in rev-vdW-DF2 (solid Co2P) and 373 K in optB88-vdW (solid Co3O4), and only the favouring of that solid keeps this from counting. How much of it would form wasn't calculated. With no Hubbard U, rev-vdW-DF2 forms CoO from its elements with a static energy of -1.58 eV, 32% less in size than r²SCAN+rVV10's -2.33, so it may miss an oxide. CoO leaves as fast as its vapour pressure in the model allows at 650 °C in RPBE. That rate is an upper bound, and the pressure can be several powers of ten off, so any etching, onset or end of growth there is unsure. Growth counts as self-limited at 500 to 600 °C in rev-vdW-DF2, though it's unlimited at a lower temperature. Only thresholds tell the two apart, so it may still rise in step with the dose. ", "r²SCAN+rVV10": 448.0}, {"member": "O2 and then NH3", "note": "None up to 923 K in rev-vdW-DF2, r²SCAN+rVV10 and RPBE. The cycles already deposit from 398 K in rev-vdW-DF2 (solid Co3O4), 448 K in r²SCAN+rVV10 (solid Co3O4) and 373 K in optB88-vdW (solid Co3O4), and only the favouring of that solid keeps this from counting. How much of it would form wasn't calculated. With no Hubbard U, rev-vdW-DF2 forms CoO from its elements with a static energy of -1.58 eV, 32% less in size than r²SCAN+rVV10's -2.33, so it may miss an oxide. CoO leaves as fast as its vapour pressure in the model allows at 650 °C in RPBE. That rate is an upper bound, and the pressure can be several powers of ten off, so any etching, onset or end of growth there is unsure. Growth counts as self-limited at 625 to 650 °C in r²SCAN+rVV10, though it's unlimited at a lower temperature. Only thresholds tell the two apart, so it may still rise in step with the dose. ", "optB88-vdW": 423.0}, {"member": "O3", "note": "None up to 923 K in rev-vdW-DF2, r²SCAN+rVV10, optB88-vdW and RPBE. The cycles already deposit from 398 K in rev-vdW-DF2 (solid Co3O4), 473 K in r²SCAN+rVV10 (solid Co3O4) and 373 K in optB88-vdW (solid Co3O4), and only the favouring of that solid keeps this from counting. How much of it would form wasn't calculated. With O2 or O3 alone, all 12 checked published processes of Co, Cu, Ni and W gave oxides, which can't grow in these cycles, so the growth of metallic Co is probably false. With no Hubbard U, rev-vdW-DF2 forms CoO from its elements with a static energy of -1.58 eV, 32% less in size than r²SCAN+rVV10's -2.33, so it may miss an oxide. CoO leaves as fast as its vapour pressure in the model allows at 650 °C in RPBE. That rate is an upper bound, and the pressure can be several powers of ten off, so any etching, onset or end of growth there is unsure."}, {"member": "O3 and then H2", "note": "None up to 923 K in rev-vdW-DF2, optB88-vdW and RPBE. The cycles already deposit from 448 K in rev-vdW-DF2 (solid Co2P) and 373 K in optB88-vdW (solid Co3O4), and only the favouring of that solid keeps this from counting. How much of it would form wasn't calculated. With no Hubbard U, rev-vdW-DF2 forms CoO from its elements with a static energy of -1.58 eV, 32% less in size than r²SCAN+rVV10's -2.33, so it may miss an oxide. CoO leaves as fast as its vapour pressure in the model allows at 650 °C in RPBE. That rate is an upper bound, and the pressure can be several powers of ten off, so any etching, onset or end of growth there is unsure. Growth counts as self-limited at 500 to 600 °C in rev-vdW-DF2, though it's unlimited at a lower temperature. Only thresholds tell the two apart, so it may still rise in step with the dose. ", "r²SCAN+rVV10": 448.0}, {"member": "chd", "note": "None up to 923 K in rev-vdW-DF2 and RPBE. Perhaps lower in r²SCAN+rVV10 and optB88-vdW. The cycles already deposit from 373 K in rev-vdW-DF2 (solid C), and only the favouring of that solid keeps this from counting. How much of it would form wasn't calculated. Growth counts as self-limited at 250 to 300 °C in r²SCAN+rVV10, though it's unlimited at a lower temperature. Only thresholds tell the two apart, so it may still rise in step with the dose. ", "r²SCAN+rVV10": 323.0, "optB88-vdW": 323.0}]}, {"quantity": "the width of the film's window of self-limited growth up to 400 °C, in K (25 for each temperature in it)", "methods_and_checks": ["Our own mean-field simulations of thermal ALD on one face of the film, every 25 °C from 50 to 650 °C, with rate constants from plane-wave DFT: rev-vdW-DF2's structures and vibrations, and each functional's single points. Doses are 10 Pa of the precursor for 2 s and 100 Pa of each co-reactant for 10 s. optB88-vdW is close kin to rev-vdW-DF2, and RPBE has no dispersion, which can give a molecule a false barrier to landing. The model has only the film's own surface and buries free carbon only where a quantity says so, so it can miss the decomposition that ends a real window. It assumes that by-products never return, so that an uphill cycle can run, that a dose of Si or B limits itself, and that just one layer of a compound film can react in a cycle, and mixes freely. It also assumes that H and a co-reactant's own species don't crowd the precursor's, though in DFT's layers they do. Many windows rest on that, so a note gives rev-vdW-DF2's value with shared crowding where it differs. Each cycle has its own list of steps, whose choice can change a carbon-bearing precursor's growth hundreds of times, and decide whether there is any. A full layer can jam, since a step's products need their whole size in it, which can give a false lack of growth. Growth can be very sensitive to those sizes: making one residue 7% smaller cut one cycle's a hundredfold, and giving fragments that differ only in H their own sizes, in place of one, moved some onsets by over 200 K, in several functionals alike. Growth counts as the film's where it's near its composition, the precursor doesn't go on depositing with its residues, and no one foreign solid stays favoured, with over one atom a nm² of its foreign elements on the face, through all the doses (in unlimited growth, the precursor's) of the last cycle, or of most of the last ones where they swing. One usually is after some dose, so a real film may be impure. Growth doesn't count as self-limited where a longer dose of the precursor, or of a co-reactant with Al or Zn, was found to raise the deposit steeply, to several layers. All four functionals put every checked deposition from a halide, a carbonyl or RuO4 too far uphill, by about half of its enthalpy's mean size, so a lack of growth, or etching, may be false even where they agree. This model missed our pass mark against published processes (70% of each outcome right, and temperatures within 50 K, better than guessing their median and 75% in order). So did an earlier version, whose cases guided its changes. It ran at its own doses, on flat faces, and is fitted to no case, but wasn't built blind to any. Growth counted, self-limited or not, at any temperature that the paper tried, unless one foreign solid stayed favoured. The figures are rev-vdW-DF2's. Its new cases are too few for a pass. Of 6 processes that grew the metal, it grew it in 3, but all of those are just old cases with one more dose. In 6 that grew an oxide or a nitride, it grew no metal, but nothing else either. For 7 precursors, its temperatures of decomposition were a mean 219 K from the published ones (42% of the absolute temperature; +162 K with its sign), or 120 K (23%; +40 K) if their carbon can become graphite, against 85 K for guessing their median. Many of the published ones are only upper bounds, and one is disputed. On the old cases, which are no test of the changes, it grew the metal in 19 of the 24 that did (RPBE in 4, and rev-vdW-DF2 in 2 if every adsorbate crowds every other), and wrongly in 3 of the 11 that didn't. It was off by 78 K (16%; +58 K) in 18 lowest reported temperatures of growth, against 47 K for guessing, and by 267 K (50%; +255 K) in 8 of decomposition, or 126 K (24%; +37 K) with graphite, against 86 K. Temperatures outside 50 to 650 °C count as those ends, and without graphite 9 of the 15 precursors didn't decompose below 650 °C. Most of the processes that grew the metal burn the ligands of Ru, Rh or Ir, and none confirms the model's growth from a chloride, or of a silicide or an aluminide. The model also missed our pass mark on published processes for Co, Cu, Ni, Pt, W and four nitrides, with no silicide or aluminide among them. They were listed beforehand, but the model was then changed after runs on closely related cycles, and a few weren't calculated. In rev-vdW-DF2 it grew the metal in 13 of 15 that did (7 if every adsorbate crowds every other, and 4 in RPBE), though two of those were only a Cu precursor's own decomposition. The count stayed at 13 until more of nitrogen's steps were added, which made it 14, but that came after these results had been seen, so the gain is no test. It grew the metal in just 2 of 12 more that had been set aside as poorer tests. It grew a conducting nitride in 2 of 10 that did, and only from 450 °C. Of 28 that gave an oxide, another nitride or nothing, it wrongly grew the conductor in 11 (4 with that crowding), and nothing in 14. With O₂ or O₃ as the only co-reactant, all 12 processes of Co, Cu, Ni and W really gave oxides, but it gave the metal in 7. It was off by a mean 122 K (23% of the absolute temperature; +89 K with its sign) in 11 lowest reported temperatures of growth, most of all on the nitrides, against 79 K for guessing their median. In 11 temperatures of decomposition, many only bounds and none on Cu or Ni, it was off by 264 K (51%; +264 K), or 135 K (26%; +84 K) with graphite, against 66 K. Those figures count as 650 °C the 2 that didn't grow below that, and the 7 that didn't decompose (1 with graphite)."], "members": [{"member": "(CH3)2NNH2", "note": "At 175 °C in optB88-vdW, where no growth is given, Co starts to deposit within 200 more cycles, though perhaps not as the pure film. A functional was run so long at one temperature at most, so growth may start late at others too. Near or below the simulated amounts of C*, DFT's layers rebuild the face or react, so their saturation is unsure, and a real face may go on reacting.", "rev-vdW-DF2": 0.0, "r²SCAN+rVV10": 0.0, "optB88-vdW": 0.0, "RPBE": 0.0}, {"member": "(CH3)3CNH2", "note": "Near or below the simulated amounts of C*, DFT's layers rebuild the face or react, so their saturation is unsure, and a real face may go on reacting.", "rev-vdW-DF2": 0.0, "r²SCAN+rVV10": 0.0, "optB88-vdW": 0.0, "RPBE": 0.0}, {"member": "CH3CH(CH3)OH", "note": "With no Hubbard U, rev-vdW-DF2 forms CoO from its elements with a static energy of -1.58 eV, 32% less in size than r²SCAN+rVV10's -2.33, so it may miss an oxide. Growth counts as self-limited at 600 to 650 °C in r²SCAN+rVV10, though it's unlimited at a lower temperature. Only thresholds tell the two apart, so it may still rise in step with the dose. Near or below the simulated amounts of C*, DFT's layers rebuild the face or react, so their saturation is unsure, and a real face may go on reacting.", "rev-vdW-DF2": 0.0, "r²SCAN+rVV10": 0.0, "optB88-vdW": 0.0, "RPBE": 0.0}, {"member": "CH3CH2I and then H2", "note": "Growth counts as self-limited at 500 to 575 °C in rev-vdW-DF2, though it's unlimited at a lower temperature. Only thresholds tell the two apart, so it may still rise in step with the dose. Up to 400 °C the film is etched as CoI2 in only some functionals (350 to 400 °C in RPBE), so that may be their error.", "rev-vdW-DF2": 0.0, "r²SCAN+rVV10": 0.0, "optB88-vdW": 0.0, "RPBE": 0.0}, {"member": "CH3CH2OH", "note": "With no Hubbard U, rev-vdW-DF2 forms CoO from its elements with a static energy of -1.58 eV, 32% less in size than r²SCAN+rVV10's -2.33, so it may miss an oxide. Growth counts as self-limited at 600 to 650 °C in r²SCAN+rVV10, though it's unlimited at a lower temperature. Only thresholds tell the two apart, so it may still rise in step with the dose. At 200 °C in r²SCAN+rVV10, where no growth is given, Co starts to deposit within 200 more cycles, though perhaps not as the pure film. A functional was run so long at one temperature at most, so growth may start late at others too. Near or below the simulated amounts of C*, DFT's layers rebuild the face or react, so their saturation is unsure, and a real face may go on reacting.", "rev-vdW-DF2": 0.0, "r²SCAN+rVV10": 0.0, "optB88-vdW": 0.0, "RPBE": 0.0}, {"member": "CH3OH", "note": "With no Hubbard U, rev-vdW-DF2 forms CoO from its elements with a static energy of -1.58 eV, 32% less in size than r²SCAN+rVV10's -2.33, so it may miss an oxide. Growth counts as self-limited at 500 to 525 °C in rev-vdW-DF2; 600 to 650 °C in r²SCAN+rVV10, though it's unlimited at a lower temperature. Only thresholds tell the two apart, so it may still rise in step with the dose. ", "rev-vdW-DF2": 0.0, "r²SCAN+rVV10": 0.0, "optB88-vdW": 0.0, "RPBE": 0.0}, {"member": "H2", "note": "With shared crowding, 25 K. Growth counts as self-limited at 500 to 575 °C in rev-vdW-DF2, though it's unlimited at a lower temperature. Only thresholds tell the two apart, so it may still rise in step with the dose.", "rev-vdW-DF2": 0.0, "r²SCAN+rVV10": 0.0, "optB88-vdW": 0.0, "RPBE": 0.0}, {"member": "H2O", "note": "With no Hubbard U, rev-vdW-DF2 forms CoO from its elements with a static energy of -1.58 eV, 32% less in size than r²SCAN+rVV10's -2.33, so it may miss an oxide. Growth counts as self-limited at 500 to 575 °C in rev-vdW-DF2; 650 °C in r²SCAN+rVV10, though it's unlimited at a lower temperature. Only thresholds tell the two apart, so it may still rise in step with the dose.", "rev-vdW-DF2": 0.0, "r²SCAN+rVV10": 0.0, "optB88-vdW": 0.0, "RPBE": 0.0}, {"member": "H2O2", "note": "With no Hubbard U, rev-vdW-DF2 forms CoO from its elements with a static energy of -1.58 eV, 32% less in size than r²SCAN+rVV10's -2.33, so it may miss an oxide.", "rev-vdW-DF2": 0.0, "r²SCAN+rVV10": 0.0, "optB88-vdW": 0.0, "RPBE": 0.0}, {"member": "HCHO", "note": "With no Hubbard U, rev-vdW-DF2 forms CoO from its elements with a static energy of -1.58 eV, 32% less in size than r²SCAN+rVV10's -2.33, so it may miss an oxide. Growth counts as self-limited at 600 to 650 °C in r²SCAN+rVV10, though it's unlimited at a lower temperature. Only thresholds tell the two apart, so it may still rise in step with the dose. Near or below the simulated amounts of C*, DFT's layers rebuild the face or react, so their saturation is unsure, and a real face may go on reacting.", "rev-vdW-DF2": 0.0, "r²SCAN+rVV10": 0.0, "optB88-vdW": 0.0, "RPBE": 0.0}, {"member": "HCOOH", "note": "With no Hubbard U, rev-vdW-DF2 forms CoO from its elements with a static energy of -1.58 eV, 32% less in size than r²SCAN+rVV10's -2.33, so it may miss an oxide. Growth counts as self-limited at 500 to 575 °C in rev-vdW-DF2; 650 °C in r²SCAN+rVV10, though it's unlimited at a lower temperature. Only thresholds tell the two apart, so it may still rise in step with the dose.", "rev-vdW-DF2": 0.0, "r²SCAN+rVV10": 0.0, "optB88-vdW": 0.0, "RPBE": 0.0}, {"member": "HI and then H2", "note": "Growth counts as self-limited at 500 to 525 °C in rev-vdW-DF2, though it's unlimited at a lower temperature. Only thresholds tell the two apart, so it may still rise in step with the dose. Up to 400 °C the film is etched as CoI2 in only some functionals (350 to 400 °C in r²SCAN+rVV10; 250 to 400 °C in RPBE), so that may be their error.", "rev-vdW-DF2": 0.0, "r²SCAN+rVV10": 0.0, "optB88-vdW": 0.0, "RPBE": 0.0}, {"member": "N2O", "note": "With no Hubbard U, rev-vdW-DF2 forms CoO from its elements with a static energy of -1.58 eV, 32% less in size than r²SCAN+rVV10's -2.33, so it may miss an oxide.", "rev-vdW-DF2": 0.0, "optB88-vdW": 0.0, "RPBE": 0.0}, {"member": "NH3", "note": "With shared crowding, 25 K. Growth counts as self-limited at 500 to 575 °C in rev-vdW-DF2; 625 to 650 °C in r²SCAN+rVV10, though it's unlimited at a lower temperature. Only thresholds tell the two apart, so it may still rise in step with the dose.", "rev-vdW-DF2": 0.0, "r²SCAN+rVV10": 0.0, "optB88-vdW": 0.0, "RPBE": 0.0}, {"member": "NH3 and then H2", "note": "With shared crowding, 25 K. Growth counts as self-limited at 500 to 575 °C in rev-vdW-DF2, though it's unlimited at a lower temperature. Only thresholds tell the two apart, so it may still rise in step with the dose. At 50 °C in optB88-vdW, where no growth is given, Co starts to deposit within 200 more cycles, though perhaps not as the pure film. A functional was run so long at one temperature at most, so growth may start late at others too.", "rev-vdW-DF2": 0.0, "r²SCAN+rVV10": 0.0, "optB88-vdW": 0.0, "RPBE": 0.0}, {"member": "O2", "note": "With O2 or O3 alone, all 12 checked published processes of Co, Cu, Ni and W gave oxides, which can't grow in these cycles, so the growth of metallic Co is probably false. With no Hubbard U, rev-vdW-DF2 forms CoO from its elements with a static energy of -1.58 eV, 32% less in size than r²SCAN+rVV10's -2.33, so it may miss an oxide. CoO leaves as fast as its vapour pressure in the model allows at 650 °C in RPBE. That rate is an upper bound, and the pressure can be several powers of ten off, so any etching, onset or end of growth there is unsure.", "rev-vdW-DF2": 0.0, "r²SCAN+rVV10": 0.0, "optB88-vdW": 0.0, "RPBE": 0.0}, {"member": "O2 and then CH3OH", "note": "With no Hubbard U, rev-vdW-DF2 forms CoO from its elements with a static energy of -1.58 eV, 32% less in size than r²SCAN+rVV10's -2.33, so it may miss an oxide. CoO leaves as fast as its vapour pressure in the model allows at 650 °C in RPBE. That rate is an upper bound, and the pressure can be several powers of ten off, so any etching, onset or end of growth there is unsure. Growth counts as self-limited at 500 to 650 °C in rev-vdW-DF2; 450 to 650 °C in optB88-vdW, though it's unlimited at a lower temperature. Only thresholds tell the two apart, so it may still rise in step with the dose. ", "rev-vdW-DF2": 0.0, "r²SCAN+rVV10": 0.0, "optB88-vdW": 0.0, "RPBE": 0.0}, {"member": "O2 and then H2", "note": "With no Hubbard U, rev-vdW-DF2 forms CoO from its elements with a static energy of -1.58 eV, 32% less in size than r²SCAN+rVV10's -2.33, so it may miss an oxide. CoO leaves as fast as its vapour pressure in the model allows at 650 °C in RPBE. That rate is an upper bound, and the pressure can be several powers of ten off, so any etching, onset or end of growth there is unsure. Growth counts as self-limited at 500 to 600 °C in rev-vdW-DF2, though it's unlimited at a lower temperature. Only thresholds tell the two apart, so it may still rise in step with the dose. ", "rev-vdW-DF2": 0.0, "r²SCAN+rVV10": 100.0, "optB88-vdW": 0.0, "RPBE": 0.0}, {"member": "O2 and then NH3", "note": "With no Hubbard U, rev-vdW-DF2 forms CoO from its elements with a static energy of -1.58 eV, 32% less in size than r²SCAN+rVV10's -2.33, so it may miss an oxide. CoO leaves as fast as its vapour pressure in the model allows at 650 °C in RPBE. That rate is an upper bound, and the pressure can be several powers of ten off, so any etching, onset or end of growth there is unsure. Growth counts as self-limited at 625 to 650 °C in r²SCAN+rVV10, though it's unlimited at a lower temperature. Only thresholds tell the two apart, so it may still rise in step with the dose. ", "rev-vdW-DF2": 0.0, "r²SCAN+rVV10": 0.0, "optB88-vdW": 0.0, "RPBE": 0.0}, {"member": "O3", "note": "With O2 or O3 alone, all 12 checked published processes of Co, Cu, Ni and W gave oxides, which can't grow in these cycles, so the growth of metallic Co is probably false. With no Hubbard U, rev-vdW-DF2 forms CoO from its elements with a static energy of -1.58 eV, 32% less in size than r²SCAN+rVV10's -2.33, so it may miss an oxide. CoO leaves as fast as its vapour pressure in the model allows at 650 °C in RPBE. That rate is an upper bound, and the pressure can be several powers of ten off, so any etching, onset or end of growth there is unsure.", "rev-vdW-DF2": 0.0, "r²SCAN+rVV10": 0.0, "optB88-vdW": 0.0, "RPBE": 0.0}, {"member": "O3 and then H2", "note": "With no Hubbard U, rev-vdW-DF2 forms CoO from its elements with a static energy of -1.58 eV, 32% less in size than r²SCAN+rVV10's -2.33, so it may miss an oxide. CoO leaves as fast as its vapour pressure in the model allows at 650 °C in RPBE. That rate is an upper bound, and the pressure can be several powers of ten off, so any etching, onset or end of growth there is unsure. Growth counts as self-limited at 500 to 600 °C in rev-vdW-DF2, though it's unlimited at a lower temperature. Only thresholds tell the two apart, so it may still rise in step with the dose. ", "rev-vdW-DF2": 0.0, "r²SCAN+rVV10": 100.0, "optB88-vdW": 0.0, "RPBE": 0.0}, {"member": "chd", "note": "Growth counts as self-limited at 250 to 300 °C in r²SCAN+rVV10, though it's unlimited at a lower temperature. Only thresholds tell the two apart, so it may still rise in step with the dose. ", "rev-vdW-DF2": 0.0, "r²SCAN+rVV10": 50.0, "RPBE": 0.0}]}]}